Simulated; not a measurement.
{"material": "P6₃/mmc Cr₂AlC(0001) on Fd-3m Si(111)", "family": "metals on semiconductors and insulators", "design": {"substrate": "Si", "film": "Cr2AlC", "fit": 1}, "method": "One abrupt interface between two stoichiometric slabs in vacuum, at 0 K, with the film strained to the substrate. Indices are on the axes of each space group's standard setting. Each crystal was relaxed beforehand in r²SCAN+rVV10 in VASP. The learned potential PET-MAD ranked its faces and endings, and with D3 chose the arrangement, and but for magnetic metals and some other magnets set the film's thinning and inner displacements and each slab's far face, which DFT holds as they are. r²SCAN+rVV10 in our DFT code (PAW, 480 eV, dipole correction) relaxed up to 6 Å on each side of the interface, and the same atoms of each slab alone, for up to three pairs of endings. The values are those of the pair with the highest work of separation less the cost of its two cuts, which is the potential's less what the bare slabs gain in DFT. Band edges are those of the unstrained bulk crystals in HSE06, plus any spin–orbit shift from r²SCAN in VASP, lined up by the atoms' potentials in each slab's middle, and followed to the interface along any field there.", "check_against_measurements": {"summary": "The barriers were compared with published measurements on 249 pairs, whatever face was measured and with a pair's two barriers related by its measured gap, and were 0.45 eV off for electrons and 0.53 for holes (root mean square), with the largest misses on wide gaps. Their differences between two substrates under one metal beat predicting none, though for electrons only narrowly without the gaps of over 5 eV, but those between two metals on one substrate didn't: they were 0.44 eV off against 0.38, though 70% of those measured at 0.2 eV or more had the right sign. The works were compared with those of 62 pairs, mostly from liquid drops on ceramics or glass and then raised by 28% (the median by which the solid metals' calculated surface energies exceed their liquids' measured surface tensions), and were 0.76 J/m² too high on average, most of all on nitrides, SiC and diamond, and their differences were worse than predicting none (1.04 against 0.54 J/m²). The dipole is unchecked. Where two metals' barriers were calculated to differ by 0.65 eV or more, the measured difference was typically a third of that, so a ranking of metals is the calculation's, and may not hold in real contacts. The 25 electron barriers that were calculated at 0.6 eV or less, with 1.5 eV or more for holes, were 0.5 eV too low on average. About a fifth of the library was added after this comparison: most of its magnets, ordered alloys and semimetals, every crystal of over 24 atoms, and those with Pr, Nd or a noble gas. Eleven electron barriers with those metals, seven of them Cr's, were then 0.77 eV off, or 0.43 without Cr on BN, which was 2.2 eV too low. Three more were stopped unfinished.", "properties": {"electron barrier": {"bar": "missed, with an error in a change of substrate of 0.63 eV, against a bar of 0.40 and 1.31 for predicting no change", "least_change_taken_as_resolved": "0.65 eV"}, "hole barrier": {"bar": "missed, with an error in a change of substrate of 0.80 eV, against a bar of 0.40 and 1.71 for predicting no change", "least_change_taken_as_resolved": "0.8 eV"}}, "failed": {"a barrier's change between two metals on one substrate": "an error of 0.44 eV, against a bar of 0.40 and 0.38 for predicting no change", "work of separation": "an error in a change of 1.04 J/m², against a bar of 0.45 and 0.54 for predicting no change"}}, "warnings": ["Cr₂AlC is taken to have no magnetic order, and so has no spin here, whether or not r²SCAN would give it a moment.", "Nothing tests how far the two crystals would react in time, or whether this interface could be grown. Other faces, endings or oxygen contents can give very different values."], "caution": "Some of these results are doubtful; see the notes after them.", "substrate": {"formula": "Si", "space_group": "Fd-3m", "lattice_lengths_A": [5.431, 5.431, 5.431], "face": "(111)", "cells_in_the_ending": 1, "outer_planes_before_relaxing": "Si, Si at 0.8 Å", "hse06_gap_eV": 1.12, "r2scan_rvv10_gap_without_spin_orbit_coupling_eV": 0.72, "spin_orbit_coupling_included": false}, "film": {"formula": "Cr2AlC", "space_group": "P6_3/mmc", "lattice_lengths_A": [2.824, 2.824, 12.603], "face": "(0001)", "cells_in_the_ending": 1, "outer_planes_before_relaxing": "Cr, C at 1.1 Å, Cr at 2.1 Å", "on_the_relaxed_bare_face": "each element's outermost atom lies at a depth of 0.0 Å for Cr, 1.0 Å for C and 4.2 Å for Al", "note": "The lattice lengths are the unstrained crystal's, and the bare levels the strained film's.", "bare_work_function_eV": 4.73}, "fit": "13 cells of Cr₂AlC(0001) on 7 of Si(111), with [2-750] along [2-31], in 89.4 Å² and 223 atoms; the film is strained by −0.2% and −0.2% in the plane and +0.0% along its normal", "values": {"electron_barrier_eV": 0.26, "hole_barrier_eV": 0.85, "shortest_distance_across_A": 2.28}, "standard_errors": {}, "definitions": {"electron_barrier_eV": "The substrate's conduction edge less the Fermi level.", "hole_barrier_eV": "The Fermi level less the substrate's valence edge.", "shortest_distance_across_A": "The shortest distance between an atom of the substrate and one of the film."}, "search": ["the learned potential PET-MAD, with D3's dispersion, relaxed 32 placings of 2 pairs of endings, and has a work of separation of 3.77 J/m² for this one", "Si ends, before relaxing and in one cell of its face, in Si, Si at 0.8 Å", "Cr₂AlC ends, before relaxing and in one cell of its face, in Cr, C at 1.1 Å, Cr at 2.1 Å", "the far face of Si, away from the interface, is capped with hydrogen, which the count of atoms includes"], "bonding": "shortest distance across 2.28 Å (Cr–Si, the film's atom first); contacts within 1.17 times their covalent radii and 0.7 Å of both atoms' shortest: Cr–Si 30.2 per nm² at 2.28–2.83 Å", "structure": {"cell_A": [[-1.92, 9.977, 0.0], [-7.681, -6.652, 0.0], [0.0, 0.0, 50.4]], "symbols": "Si Si Si Si Si Si Si Si Si Si Si Si Si Si Si Si H Si Si Si Si Si Si Si Si Si Si Si Si Si Si Si Si H Si Si Si Si Si Si Si Si Si Si Si Si Si Si Si Si H Si Si Si Si Si Si Si Si Si Si Si Si Si Si Si Si H Si Si Si Si Si Si Si Si Si Si Si Si Si Si Si Si H Si Si Si Si Si Si Si Si Si Si Si Si Si Si Si Si H Si Si Si Si Si Si Si Si Si Si Si Si Si Si Si Si H Al Cr C Cr Al Cr C Cr Al Cr C Cr Al Cr C Cr Al Cr C Cr Al Cr C Cr Al Cr C Cr Al Cr C Cr Al Cr C Cr Al Cr C Cr Al Cr C Cr Al Cr C Cr Al Cr C Cr Al Cr C Cr Al Cr C Cr Al Cr C Cr Al Cr C Cr Al Cr C Cr Al Cr C Cr Al Cr C Cr Al Cr C Cr Al Cr C Cr Al Cr C Cr Al Cr C Cr Al Cr C Cr Al Cr C Cr", "substrate_atoms": 119, "positions_from_the_learned_potential_A": [[-5.75, -3.32, 8.37], [-3.83, -2.21, 9.13], [-3.83, -2.21, 11.47], [-5.75, -1.11, 12.25], [-5.76, -1.11, 14.6], [-5.76, -3.33, 15.38], [-5.76, -3.33, 17.74], [-3.84, -2.22, 18.52], [-3.84, -2.22, 20.87], [-5.76, -1.11, 21.66], [-5.76, -1.11, 24.01], [-5.76, -3.33, 24.79], [-5.77, -3.33, 27.16], [-3.86, -2.25, 28.01], [-3.9, -2.32, 30.41], [-5.7, -0.89, 30.93], [-5.75, -3.32, 6.88], [-7.67, 0.0, 8.37], [-5.75, 1.11, 9.13], [-5.75, 1.11, 11.47], [-7.67, 2.22, 12.25], [-7.68, 2.22, 14.6], [-7.68, 0.0, 15.38], [-7.68, 0.0, 17.74], [-5.76, 1.11, 18.52], [-5.76, 1.11, 20.87], [-7.68, 2.22, 21.66], [-7.68, 2.22, 24.01], [-7.68, 0.0, 24.79], [-7.76, 0.01, 27.2], [-5.77, 1.13, 27.7], [-5.7, 1.18, 29.97], [-7.39, 2.33, 30.98], [-7.67, 0.01, 6.88], [-3.83, 0.0, 8.37], [-1.91, 1.11, 9.13], [-1.91, 1.11, 11.47], [-3.83, 2.22, 12.25], [-3.84, 2.22, 14.6], [-3.84, 0.0, 15.38], [-3.84, 0.0, 17.74], [-1.92, 1.11, 18.52], [-1.92, 1.11, 20.87], [-3.84, 2.22, 21.66], [-3.84, 2.22, 24.01], [-3.84, 0.0, 24.79], [-3.87, -0.06, 27.1], [-1.95, 1.09, 27.69], [-2.02, 1.13, 29.97], [-3.85, 2.21, 30.86], [-3.83, 0.01, 6.88], [-5.75, 3.33, 8.37], [-3.83, 4.44, 9.13], [-3.83, 4.44, 11.47], [-5.75, 5.55, 12.25], [-5.76, 5.54, 14.6], [-5.76, 3.33, 15.38], [-5.76, 3.33, 17.74], [-3.84, 4.43, 18.52], [-3.84, 4.43, 20.87], [-5.76, 5.54, 21.66], [-5.76, 5.54, 24.01], [-5.76, 3.33, 24.79], [-5.81, 3.37, 27.1], [-3.83, 4.42, 27.69], [-3.82, 4.34, 29.96], [-5.61, 5.36, 30.93], [-5.75, 3.33, 6.88], [-9.59, 3.33, 8.37], [-7.67, 4.44, 9.13], [-7.67, 4.44, 11.47], [-7.67, -4.43, 12.25], [-7.68, -4.43, 14.6], [-7.68, -6.65, 15.38], [-7.68, -6.65, 17.74], [-7.68, 4.43, 18.52], [-7.68, 4.43, 20.87], [-7.68, -4.43, 21.66], [-7.68, -4.43, 24.01], [0.0, 0.0, 24.79], [-9.58, 3.26, 27.2], [-7.71, 4.46, 28.0], [-7.75, 4.53, 30.41], [-7.92, -4.49, 30.93], [-9.59, 3.33, 6.88], [-1.91, 3.33, 8.37], [-7.67, -2.21, 9.13], [-7.67, -2.21, 11.47], [-1.91, 5.55, 12.25], [-1.92, 5.54, 14.6], [-1.92, 3.33, 15.38], [-1.92, 3.33, 17.74], [-7.68, -2.22, 18.52], [-7.68, -2.22, 20.87], [-1.92, 5.54, 21.66], [-1.92, 5.54, 24.01], [-1.92, 3.33, 24.79], [-1.87, 3.34, 27.1], [-7.65, -2.22, 28.0], [-7.58, -2.22, 30.41], [-1.98, 5.22, 30.98], [-1.91, 3.33, 6.88], [-3.83, 6.66, 8.37], [-1.91, 7.76, 9.13], [-1.91, 7.76, 11.47], [-1.91, -1.11, 12.25], [-1.92, -1.11, 14.6], [-3.84, 6.65, 15.38], [-3.84, 6.65, 17.74], [-1.92, 7.76, 18.52], [-1.92, 7.76, 20.87], [-1.92, -1.11, 21.66], [-1.92, -1.11, 24.01], [-3.84, 6.65, 24.79], [-3.81, 6.71, 27.2], [-1.93, 7.76, 28.26], [-1.93, 7.76, 30.94], [-2.18, -0.91, 30.98], [-3.83, 6.66, 6.88], [-2.23, 4.51, 43.52], [-3.7, 3.83, 41.35], [-3.55, 5.45, 40.29], [-2.22, 4.51, 39.2], [-3.71, 3.81, 37.08], [-2.26, 4.48, 34.97], [-3.58, 5.47, 33.92], [-3.7, 3.9, 32.73], [-3.85, 2.21, 43.52], [-5.33, 1.52, 41.35], [-5.18, 3.14, 40.29], [-3.85, 2.21, 39.2], [-5.31, 1.52, 37.08], [-3.84, 2.21, 34.86], [-5.19, 3.14, 33.78], [-5.38, 1.5, 32.73], [-1.05, 1.95, 43.52], [-2.52, 1.27, 41.35], [-2.37, 2.89, 40.29], [-1.04, 1.95, 39.2], [-2.53, 1.29, 37.08], [-1.08, 1.99, 34.95], [-2.38, 2.91, 33.78], [-2.46, 1.24, 32.73], [-5.48, -0.09, 43.52], [-6.95, -0.78, 41.35], [-6.8, 0.84, 40.29], [-5.47, -0.1, 39.2], [-6.92, -0.78, 37.12], [-5.42, -0.07, 34.95], [-6.8, 0.82, 33.92], [-6.96, -0.84, 32.92], [-2.67, -0.35, 43.52], [-4.14, -1.03, 41.35], [-4.0, 0.59, 40.29], [-2.67, -0.35, 39.2], [-4.14, -1.02, 37.1], [-2.68, -0.29, 34.97], [-3.98, 0.59, 33.78], [-4.11, -1.11, 32.82], [-9.47, 2.72, 43.52], [-3.26, 8.69, 41.35], [-1.19, 0.33, 40.29], [-9.46, 2.72, 39.2], [-3.28, 8.71, 37.13], [-9.46, 2.78, 35.1], [-1.16, 0.36, 33.92], [-3.16, 8.64, 33.02], [-7.1, -2.39, 43.52], [-0.89, 3.57, 41.35], [-8.43, -1.46, 40.29], [-7.1, -2.4, 39.2], [-0.91, 3.58, 37.1], [-7.1, -2.4, 35.02], [-8.45, -1.45, 34.01], [-0.84, 3.65, 32.82], [-4.3, -2.65, 43.52], [-5.77, -3.34, 41.35], [-5.62, -1.72, 40.29], [-4.29, -2.65, 39.2], [-5.77, -3.33, 37.12], [-4.3, -2.63, 35.02], [-5.62, -1.73, 33.95], [-5.77, -3.33, 32.87], [-3.41, 7.07, 43.52], [-4.88, 6.38, 41.35], [-2.81, -1.97, 40.29], [-3.4, 7.07, 39.2], [-4.91, 6.36, 37.12], [-3.45, 7.04, 35.1], [-2.79, -1.95, 34.01], [-4.93, 6.44, 32.92], [-8.28, 0.16, 43.52], [-2.08, 6.13, 41.35], [-1.93, 7.75, 40.29], [-8.28, 0.16, 39.2], [-2.08, 6.11, 37.13], [-8.23, 0.14, 35.1], [-1.93, 7.76, 34.22], [-2.07, 6.24, 33.02], [-5.92, -4.95, 43.52], [-7.39, -5.64, 41.35], [-7.25, -4.02, 40.29], [-5.92, -4.96, 39.2], [-7.4, -5.6, 37.12], [-5.9, -4.95, 35.02], [-7.23, -4.0, 33.96], [-7.33, -5.61, 32.92], [-5.03, 4.77, 43.52], [-6.51, 4.08, 41.35], [-6.36, 5.7, 40.29], [-5.03, 4.76, 39.2], [-6.5, 4.07, 37.1], [-5.04, 4.72, 34.95], [-6.37, 5.72, 33.95], [-6.59, 4.1, 32.82], [-6.66, 2.47, 43.52], [-8.13, 1.78, 41.35], [-7.98, 3.4, 40.29], [-6.65, 2.46, 39.2], [-8.11, 1.79, 37.13], [-6.6, 2.46, 34.97], [-7.98, 3.38, 34.01], [-8.23, 1.74, 33.02]], "relaxed_positions_A": [[-5.75, -3.32, 8.37], [-3.83, -2.21, 9.13], [-3.83, -2.21, 11.47], [-5.75, -1.11, 12.25], [-5.76, -1.11, 14.6], [-5.76, -3.33, 15.38], [-5.76, -3.33, 17.74], [-3.84, -2.22, 18.52], [-3.84, -2.22, 20.87], [-5.76, -1.11, 21.66], [-5.76, -1.11, 24.01], [-5.76, -3.33, 24.79], [-5.77, -3.32, 27.18], [-3.85, -2.25, 28.03], [-3.91, -2.32, 30.45], [-5.7, -0.88, 30.95], [-5.75, -3.32, 6.88], [-7.67, 0.0, 8.37], [-5.75, 1.11, 9.13], [-5.75, 1.11, 11.47], [-7.67, 2.22, 12.25], [-7.68, 2.22, 14.6], [-7.68, 0.0, 15.38], [-7.68, 0.0, 17.74], [-5.76, 1.11, 18.52], [-5.76, 1.11, 20.87], [-7.68, 2.22, 21.66], [-7.68, 2.22, 24.01], [-7.68, 0.0, 24.79], [-7.76, 0.01, 27.22], [-5.76, 1.13, 27.67], [-5.66, 1.16, 29.94], [-7.31, 2.33, 31.0], [-7.67, 0.01, 6.88], [-3.83, 0.0, 8.37], [-1.91, 1.11, 9.13], [-1.91, 1.11, 11.47], [-3.83, 2.22, 12.25], [-3.84, 2.22, 14.6], [-3.84, 0.0, 15.38], [-3.84, 0.0, 17.74], [-1.92, 1.11, 18.52], [-1.92, 1.11, 20.87], [-3.84, 2.22, 21.66], [-3.84, 2.22, 24.01], [-3.84, 0.0, 24.79], [-3.86, -0.07, 27.1], [-1.94, 1.1, 27.67], [-2.02, 1.18, 29.94], [-3.84, 2.22, 30.9], [-3.83, 0.01, 6.88], [-5.75, 3.33, 8.37], [-3.83, 4.44, 9.13], [-3.83, 4.44, 11.47], [-5.75, 5.55, 12.25], [-5.76, 5.54, 14.6], [-5.76, 3.33, 15.38], [-5.76, 3.33, 17.74], [-3.84, 4.43, 18.52], [-3.84, 4.43, 20.87], [-5.76, 5.54, 21.66], [-5.76, 5.54, 24.01], [-5.76, 3.33, 24.79], [-5.82, 3.38, 27.1], [-3.83, 4.42, 27.67], [-3.86, 4.32, 29.94], [-5.61, 5.38, 30.95], [-5.75, 3.33, 6.88], [-9.59, 3.33, 8.37], [-7.67, 4.44, 9.13], [-7.67, 4.44, 11.47], [-7.67, -4.43, 12.25], [-7.68, -4.43, 14.6], [-7.68, -6.65, 15.38], [-7.68, -6.65, 17.74], [-7.68, 4.43, 18.52], [-7.68, 4.43, 20.87], [-7.68, -4.43, 21.66], [-7.68, -4.43, 24.01], [0.0, 0.0, 24.79], [-9.57, 3.26, 27.22], [-7.7, 4.46, 28.04], [-7.75, 4.54, 30.45], [-7.91, -4.49, 30.95], [-9.59, 3.33, 6.88], [-1.91, 3.33, 8.37], [-7.67, -2.21, 9.13], [-7.67, -2.21, 11.47], [-1.91, 5.55, 12.25], [-1.92, 5.54, 14.6], [-1.92, 3.33, 15.38], [-1.92, 3.33, 17.74], [-7.68, -2.22, 18.52], [-7.68, -2.22, 20.87], [-1.92, 5.54, 21.66], [-1.92, 5.54, 24.01], [-1.92, 3.33, 24.79], [-1.85, 3.35, 27.1], [-7.65, -2.21, 28.04], [-7.56, -2.22, 30.46], [-2.02, 5.15, 31.0], [-1.91, 3.33, 6.88], [-3.83, 6.66, 8.37], [-1.91, 7.76, 9.13], [-1.91, 7.76, 11.47], [-1.91, -1.11, 12.25], [-1.92, -1.11, 14.6], [-3.84, 6.65, 15.38], [-3.84, 6.65, 17.74], [-1.92, 7.76, 18.52], [-1.92, 7.76, 20.87], [-1.92, -1.11, 21.66], [-1.92, -1.11, 24.01], [-3.84, 6.65, 24.79], [-3.8, 6.71, 27.22], [-1.92, 7.76, 28.31], [-1.93, 7.76, 31.04], [-2.21, -0.83, 31.0], [-3.83, 6.66, 6.88], [-2.22, 4.52, 43.51], [-3.7, 3.84, 41.33], [-3.55, 5.46, 40.27], [-2.22, 4.52, 39.18], [-3.71, 3.81, 37.08], [-2.25, 4.47, 34.99], [-3.57, 5.47, 33.96], [-3.68, 3.91, 32.73], [-3.85, 2.22, 43.51], [-5.32, 1.53, 41.33], [-5.17, 3.15, 40.27], [-3.84, 2.22, 39.18], [-5.3, 1.53, 37.08], [-3.84, 2.21, 34.9], [-5.18, 3.13, 33.8], [-5.39, 1.5, 32.73], [-1.04, 1.96, 43.51], [-2.51, 1.28, 41.33], [-2.37, 2.9, 40.27], [-1.04, 1.96, 39.18], [-2.52, 1.29, 37.08], [-1.07, 1.99, 34.97], [-2.38, 2.91, 33.8], [-2.45, 1.23, 32.74], [-5.47, -0.08, 43.51], [-6.95, -0.77, 41.33], [-6.8, 0.85, 40.27], [-5.47, -0.09, 39.18], [-6.9, -0.78, 37.11], [-5.42, -0.07, 34.97], [-6.8, 0.82, 33.96], [-6.95, -0.79, 32.95], [-2.67, -0.34, 43.51], [-4.14, -1.03, 41.33], [-3.99, 0.6, 40.27], [-2.66, -0.34, 39.18], [-4.13, -1.02, 37.1], [-2.68, -0.3, 34.99], [-3.97, 0.6, 33.8], [-4.1, -1.07, 32.8], [-9.46, 2.73, 43.51], [-3.25, 8.7, 41.33], [-1.18, 0.34, 40.27], [-9.46, 2.73, 39.18], [-3.27, 8.71, 37.12], [-9.45, 2.76, 35.11], [-1.16, 0.35, 33.97], [-3.19, 8.67, 33.02], [-7.1, -2.39, 43.51], [-0.89, 3.58, 41.33], [-8.42, -1.45, 40.27], [-7.09, -2.39, 39.18], [-0.9, 3.58, 37.1], [-7.1, -2.41, 35.02], [-8.43, -1.46, 34.0], [-0.87, 3.63, 32.8], [-4.29, -2.64, 43.51], [-5.76, -3.33, 41.33], [-5.62, -1.71, 40.27], [-4.29, -2.65, 39.18], [-5.76, -3.33, 37.11], [-4.29, -2.63, 35.02], [-5.61, -1.72, 33.95], [-5.77, -3.33, 32.88], [-3.41, 7.08, 43.51], [-4.88, 6.39, 41.33], [-2.81, -1.96, 40.27], [-3.4, 7.08, 39.18], [-4.9, 6.36, 37.11], [-3.44, 7.06, 35.11], [-2.81, -1.96, 34.0], [-4.89, 6.4, 32.95], [-8.28, 0.17, 43.51], [-2.07, 6.14, 41.33], [-1.92, 7.76, 40.27], [-8.27, 0.17, 39.18], [-2.08, 6.1, 37.12], [-8.24, 0.14, 35.11], [-1.92, 7.76, 34.17], [-2.08, 6.21, 33.02], [-5.92, -4.94, 43.51], [-7.39, -5.63, 41.33], [-7.24, -4.01, 40.27], [-5.91, -4.95, 39.18], [-7.4, -5.59, 37.11], [-5.9, -4.95, 35.02], [-7.23, -4.01, 33.94], [-7.37, -5.63, 32.95], [-5.03, 4.78, 43.51], [-6.5, 4.09, 41.33], [-6.35, 5.71, 40.27], [-5.02, 4.77, 39.18], [-6.5, 4.07, 37.1], [-5.03, 4.72, 34.97], [-6.36, 5.71, 33.94], [-6.56, 4.08, 32.8], [-6.65, 2.48, 43.51], [-8.13, 1.79, 41.33], [-7.98, 3.41, 40.27], [-6.65, 2.47, 39.18], [-8.1, 1.79, 37.12], [-6.6, 2.46, 34.99], [-7.97, 3.4, 33.99], [-8.19, 1.74, 33.01]], "largest_force_eV_per_A": 0.062}, "notes_on_the_results": {"warnings": ["Alone, the slab of Si has states deep in its gap, as a face that isn't fully reconstructed does. Its bare levels, the dipole and the work may therefore be far from a real surface's, and so may the line-up where the crystals hardly bond."]}, "run_times": ["structure search with the learned potential PET-MAD and D3 (223 atoms): 289 s on 16 vCPUs (Intel Xeon).", "r²SCAN+rVV10 potentials and edges of a bulk crystal in our DFT code (2 atoms): 5 s on 16 vCPUs (Intel Xeon).", "HSE06 band edges of a bulk crystal in our DFT code (2 atoms): 6 s on 16 vCPUs (Intel Xeon).", "r²SCAN+rVV10 relaxation of a slab in our DFT code, 5 runs (104 to 223 atoms): 48 to 485 s each on 16 vCPUs (AMD EPYC).", "r²SCAN+rVV10 single point of a slab in our DFT code, 5 runs (104 to 223 atoms): 73 to 550 s each on 16 vCPUs (AMD EPYC)."]}